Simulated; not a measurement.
{"series": "Reactions with N2H4 in the gas: protolysis, by its H–NH2NH, at a precursor's CH3", "what_changes": "the precursor, which may be a fragment of one or the product of its earlier exchanges, and may never have been made", "about": "These values are gathered from the members' own records, and the series may have further members that aren't given here. A pair of members is compared in the methods that have both. The methods disagree on it if two put it in opposite orders, each by more than any stated margin, and it's otherwise too close to tell if one is within that margin. Signs are counted likewise. A percentage is null where the mean size is within the margin. Agreement between methods doesn't show that they're right.", "quantities": [{"quantity": "the reaction's enthalpy at 298 K, in kJ/mol", "methods_and_checks": ["Single points in def2-TZVPD in PySCF, on ωB97X-D3(BJ) structures (or in a few cases ωB97X-V's) that the learned potential OrbMol-v2 proposed, with harmonic thermal terms. Each is one reaction of free molecules in the gas, which was listed by rule, and the pair may react faster in another way. Against measurements on small molecules, ωB97M-V missed three of our five marks. Its reaction enthalpies are off by 7 kJ/mol on average (8%) in 27 cases with no transition metal, which passed, and by 20 (24%) in 14 with one, which missed. Its 16 rates of abstraction are off threefold on average, which passed. Its 12 other rates are off twentyfold, and their changes between like cases by 106%, which missed. The worst are its only two of transition metals: Ti(NMe2)4 with NH3 is ten million times too slow, for no known reason, and Fe(CO)4 with H2, which changes spin, 20,000 times too fast. Its 20 activation energies are off by 7 kJ/mol (42%), which missed. In that order CCSD(T), which lacks that Ti case, is off by 6%, 16%, elevenfold, eightfold and 21%. Four more cases have no calculated rate. Nearly all the rates are of silanes and germanes, and none is of Mo, W, Ru, Rh or Ir, nor of an exchange between centres, a silylation, an addition to an oxo or a transfer of O."], "members": [{"member": "Al(CH3)2Cl + N2H4 → Al(NH2NH)(CH3)Cl + CH4", "ωB97M-V": -103.1, "PW6B95-D3(BJ)": -106.8, "PBE0-D3(BJ)": -99.6, "r²SCAN-D4": -110.5}, {"member": "Al(CH3)3 + N2H4 → Al(NH2NH)(CH3)2 + CH4", "ωB97M-V": -102.1, "PW6B95-D3(BJ)": -105.8, "PBE0-D3(BJ)": -98.3, "r²SCAN-D4": -109.2}, {"member": "Al(CH3CH(CH3)O)(CH3)2 + N2H4 → Al(CH3CH(CH3)O)(NH2NH)(CH3) + CH4", "ωB97M-V": -93.8, "PW6B95-D3(BJ)": -97.1, "PBE0-D3(BJ)": -90.2, "r²SCAN-D4": -100.9}, {"member": "AlH(CH3)2 + N2H4 → AlH(NH2NH)(CH3) + CH4", "ωB97M-V": -104.4, "PW6B95-D3(BJ)": -108.5, "PBE0-D3(BJ)": -101.2, "r²SCAN-D4": -112.3}, {"member": "B(CH3)3 + N2H4 → B(CH3)2(NHNH2) + CH4", "ωB97M-V": -137.0, "PW6B95-D3(BJ)": -141.3, "PBE0-D3(BJ)": -136.0, "r²SCAN-D4": -139.5}, {"member": "Ga(CH3)3 + N2H4 → Ga(NH2NH)(CH3)2 + CH4", "ωB97M-V": -65.4, "PW6B95-D3(BJ)": -67.6, "PBE0-D3(BJ)": -63.6, "r²SCAN-D4": -70.9}, {"member": "In(CH3)3 + N2H4 → In(NH2NH)(CH3)2 + CH4", "ωB97M-V": -44.8, "PW6B95-D3(BJ)": -46.8, "PBE0-D3(BJ)": -43.0, "r²SCAN-D4": -50.8}, {"member": "Nb(CH3)3Cl2 + N2H4 → Nb(NH2NH)(CH3)2Cl2 + CH4", "ωB97M-V": -157.9, "PW6B95-D3(BJ)": -163.2, "PBE0-D3(BJ)": -157.5, "r²SCAN-D4": -163.1}, {"member": "Pt(CH3)2(CO)2 + N2H4 → Pt(NH2NH)(CH3)(CO)2 + CH4", "ωB97M-V": -21.1, "PW6B95-D3(BJ)": -26.5, "PBE0-D3(BJ)": -24.4, "r²SCAN-D4": -36.0}, {"member": "Pt(CH3)2(cod) + N2H4 → Pt(NH2NH)(CH3)(cod) + CH4 (cod is 1,5-cyclooctadiene, C8H12)", "ωB97M-V": -30.9, "PW6B95-D3(BJ)": -36.3, "PBE0-D3(BJ)": -34.2, "r²SCAN-D4": -43.0}, {"member": "Pt(CH3)3Cp + N2H4 → Pt(NH2NH)(CH3)2Cp + CH4 (Cp is cyclopentadienyl, C5H5)", "note": "Its own record has doubts.", "ωB97M-V": 5.4, "PW6B95-D3(BJ)": -3.7, "PBE0-D3(BJ)": -1.5, "r²SCAN-D4": -17.9}, {"member": "Pt(MeCp)(CH3)3 + N2H4 → Pt(NH2NH)(MeCp)(CH3)2 + CH4 (MeCp is methylcyclopentadienyl, C6H7)", "ωB97M-V": 0.9, "PW6B95-D3(BJ)": -8.0, "PBE0-D3(BJ)": -5.8, "r²SCAN-D4": -21.9}, {"member": "Ru(CH3)Cp(CO)2 + N2H4 → Ru(NH2NH)Cp(CO)2 + CH4 (Cp is cyclopentadienyl, C5H5)", "note": "Its own record has doubts.", "ωB97M-V": 7.4, "PW6B95-D3(BJ)": -0.9, "PBE0-D3(BJ)": 2.3, "r²SCAN-D4": -15.4}, {"member": "Si(CH3)3(N(CH3)2) + N2H4 → Si(CH3)2(N(CH3)2)(NHNH2) + CH4", "ωB97M-V": -71.6, "PW6B95-D3(BJ)": -72.9, "PBE0-D3(BJ)": -68.1, "r²SCAN-D4": -74.0}, {"member": "Si(CH3)4 + N2H4 → Si(CH3)3(NHNH2) + CH4", "ωB97M-V": -61.1, "PW6B95-D3(BJ)": -61.4, "PBE0-D3(BJ)": -56.6, "r²SCAN-D4": -62.1}, {"member": "SiCl(CH3)3 + N2H4 → SiCl(CH3)2(NHNH2) + CH4", "ωB97M-V": -65.6, "PW6B95-D3(BJ)": -66.7, "PBE0-D3(BJ)": -62.1, "r²SCAN-D4": -68.0}, {"member": "SiH(CH3)3 + N2H4 → SiH(CH3)2(NHNH2) + CH4", "ωB97M-V": -59.4, "PW6B95-D3(BJ)": -59.7, "PBE0-D3(BJ)": -54.9, "r²SCAN-D4": -60.0}, {"member": "Sn(CH3)4 + N2H4 → Sn(NH2NH)(CH3)3 + CH4", "ωB97M-V": -23.1, "PW6B95-D3(BJ)": -23.5, "PBE0-D3(BJ)": -19.8, "r²SCAN-D4": -26.7}, {"member": "Ta(CH3)3Cl2 + N2H4 → Ta(NH2NH)(CH3)2Cl2 + CH4", "ωB97M-V": -156.6, "PW6B95-D3(BJ)": -161.9, "PBE0-D3(BJ)": -154.6, "r²SCAN-D4": -159.7}, {"member": "Ti(CH3)2Cp2 + N2H4 → Ti(NH2NH)(CH3)Cp2 + CH4 (Cp is cyclopentadienyl, C5H5)", "ωB97M-V": -101.5, "PW6B95-D3(BJ)": -110.5, "PBE0-D3(BJ)": -106.0, "r²SCAN-D4": -118.2}, {"member": "Ti(CH3)Cl3 + N2H4 → Ti(NH2NH)Cl3 + CH4", "ωB97M-V": -151.7, "PW6B95-D3(BJ)": -159.4, "PBE0-D3(BJ)": -156.1, "r²SCAN-D4": -164.0}, {"member": "W(CH3)6 + N2H4 → W(NH2NH)(CH3)5 + CH4", "ωB97M-V": -131.3, "PW6B95-D3(BJ)": -131.8, "PBE0-D3(BJ)": -123.8, "r²SCAN-D4": -132.7}, {"member": "Zn(CH3)2 + N2H4 → Zn(NH2NH)(CH3) + CH4", "ωB97M-V": -32.0, "PW6B95-D3(BJ)": -33.2, "PBE0-D3(BJ)": -30.1, "r²SCAN-D4": -36.5}], "agreement": {"margin": 4.0, "all methods": {"on_each_member's_sign": {"agree": 20, "disagree": 2, "too_close_to_tell": 1}, "on_each_pair's_order": {"agree": 236, "disagree": 1, "too_close_to_tell": 16}}, "PW6B95-D3(BJ) against ωB97M-V": {"on_each_member's_sign": {"agree": 20, "disagree": 0, "too_close_to_tell": 3}, "on_each_pair's_order": {"agree": 239, "disagree": 0, "too_close_to_tell": 14}, "mean_difference": -4.03, "mean_absolute_difference_as_percent_of_the_mean_size": 5.4, "mean_absolute_difference_in_changes_between_members_as_percent_of_their_mean_size": 5.7}, "PBE0-D3(BJ) against ωB97M-V": {"on_each_member's_sign": {"agree": 20, "disagree": 0, "too_close_to_tell": 3}, "on_each_pair's_order": {"agree": 239, "disagree": 0, "too_close_to_tell": 14}, "mean_difference": 0.678, "mean_absolute_difference_as_percent_of_the_mean_size": 4.9, "mean_absolute_difference_in_changes_between_members_as_percent_of_their_mean_size": 7.5}, "r²SCAN-D4 against ωB97M-V": {"on_each_member's_sign": {"agree": 20, "disagree": 2, "too_close_to_tell": 1}, "on_each_pair's_order": {"agree": 236, "disagree": 1, "too_close_to_tell": 16}, "mean_difference": -8.37, "mean_absolute_difference_as_percent_of_the_mean_size": 11.1, "mean_absolute_difference_in_changes_between_members_as_percent_of_their_mean_size": 12.9}}}, {"quantity": "the enthalpy of the fastest path's highest saddle over the free reactants at 298 K, in kJ/mol", "methods_and_checks": ["Single points in def2-TZVPD in PySCF, on ωB97X-D3(BJ) structures (or in a few cases ωB97X-V's) that the learned potential OrbMol-v2 proposed, with harmonic thermal terms. Each is one reaction of free molecules in the gas, which was listed by rule, and the pair may react faster in another way. Against measurements on small molecules, ωB97M-V missed three of our five marks. Its reaction enthalpies are off by 7 kJ/mol on average (8%) in 27 cases with no transition metal, which passed, and by 20 (24%) in 14 with one, which missed. Its 16 rates of abstraction are off threefold on average, which passed. Its 12 other rates are off twentyfold, and their changes between like cases by 106%, which missed. The worst are its only two of transition metals: Ti(NMe2)4 with NH3 is ten million times too slow, for no known reason, and Fe(CO)4 with H2, which changes spin, 20,000 times too fast. Its 20 activation energies are off by 7 kJ/mol (42%), which missed. In that order CCSD(T), which lacks that Ti case, is off by 6%, 16%, elevenfold, eightfold and 21%. Four more cases have no calculated rate. Nearly all the rates are of silanes and germanes, and none is of Mo, W, Ru, Rh or Ir, nor of an exchange between centres, a silylation, an addition to an oxo or a transfer of O."], "members": [{"member": "Al(CH3)2Cl + N2H4 → Al(NH2NH)(CH3)Cl + CH4", "ωB97M-V": 15.8, "PW6B95-D3(BJ)": 15.4, "PBE0-D3(BJ)": 2.5, "r²SCAN-D4": -6.4}, {"member": "Al(CH3)3 + N2H4 → Al(NH2NH)(CH3)2 + CH4", "ωB97M-V": 16.5, "PW6B95-D3(BJ)": 15.8, "PBE0-D3(BJ)": 3.4, "r²SCAN-D4": -5.8}, {"member": "Al(CH3CH(CH3)O)(CH3)2 + N2H4 → Al(CH3CH(CH3)O)(NH2NH)(CH3) + CH4", "ωB97M-V": 22.4, "PW6B95-D3(BJ)": 21.1, "PBE0-D3(BJ)": 9.1, "r²SCAN-D4": -0.1}, {"member": "AlH(CH3)2 + N2H4 → AlH(NH2NH)(CH3) + CH4", "ωB97M-V": 16.2, "PW6B95-D3(BJ)": 14.7, "PBE0-D3(BJ)": 2.3, "r²SCAN-D4": -6.9}, {"member": "B(CH3)3 + N2H4 → B(CH3)2(NHNH2) + CH4", "ωB97M-V": 83.2, "PW6B95-D3(BJ)": 82.5, "PBE0-D3(BJ)": 68.2, "r²SCAN-D4": 67.8}, {"member": "Ga(CH3)3 + N2H4 → Ga(NH2NH)(CH3)2 + CH4", "ωB97M-V": 63.1, "PW6B95-D3(BJ)": 64.4, "PBE0-D3(BJ)": 51.2, "r²SCAN-D4": 41.0}, {"member": "In(CH3)3 + N2H4 → In(NH2NH)(CH3)2 + CH4", "ωB97M-V": 68.7, "PW6B95-D3(BJ)": 70.5, "PBE0-D3(BJ)": 58.3, "r²SCAN-D4": 46.9}, {"member": "Nb(CH3)3Cl2 + N2H4 → Nb(NH2NH)(CH3)2Cl2 + CH4", "ωB97M-V": 11.1, "PW6B95-D3(BJ)": 6.9, "PBE0-D3(BJ)": 2.2, "r²SCAN-D4": -1.0}, {"member": "Pt(CH3)2(CO)2 + N2H4 → Pt(NH2NH)(CH3)(CO)2 + CH4", "ωB97M-V": 176.7, "PW6B95-D3(BJ)": 175.4, "PBE0-D3(BJ)": 161.4, "r²SCAN-D4": 147.7}, {"member": "Pt(CH3)2(cod) + N2H4 → Pt(NH2NH)(CH3)(cod) + CH4 (cod is 1,5-cyclooctadiene, C8H12)", "ωB97M-V": 147.4, "PW6B95-D3(BJ)": 149.1, "PBE0-D3(BJ)": 134.5, "r²SCAN-D4": 128.3}, {"member": "Pt(CH3)3Cp + N2H4 → Pt(NH2NH)(CH3)2Cp + CH4 (Cp is cyclopentadienyl, C5H5)", "note": "Its own record has doubts.", "ωB97M-V": 177.5, "PBE0-D3(BJ)": 158.9, "r²SCAN-D4": 144.3}, {"member": "Pt(MeCp)(CH3)3 + N2H4 → Pt(NH2NH)(MeCp)(CH3)2 + CH4 (MeCp is methylcyclopentadienyl, C6H7)", "ωB97M-V": 178.2, "PW6B95-D3(BJ)": 178.5, "PBE0-D3(BJ)": 160.6, "r²SCAN-D4": 146.3}, {"member": "Si(CH3)3(N(CH3)2) + N2H4 → Si(CH3)2(N(CH3)2)(NHNH2) + CH4", "ωB97M-V": 187.5, "PW6B95-D3(BJ)": 188.3, "PBE0-D3(BJ)": 179.6, "r²SCAN-D4": 174.3}, {"member": "Si(CH3)4 + N2H4 → Si(CH3)3(NHNH2) + CH4", "ωB97M-V": 206.7, "PW6B95-D3(BJ)": 208.4, "PBE0-D3(BJ)": 199.9, "r²SCAN-D4": 196.2}, {"member": "SiCl(CH3)3 + N2H4 → SiCl(CH3)2(NHNH2) + CH4", "ωB97M-V": 213.0, "PW6B95-D3(BJ)": 211.7, "PBE0-D3(BJ)": 202.0, "r²SCAN-D4": 196.8}, {"member": "SiH(CH3)3 + N2H4 → SiH(CH3)2(NHNH2) + CH4", "ωB97M-V": 192.1, "PW6B95-D3(BJ)": 192.7, "PBE0-D3(BJ)": 181.8, "r²SCAN-D4": 177.3}, {"member": "Sn(CH3)4 + N2H4 → Sn(NH2NH)(CH3)3 + CH4", "ωB97M-V": 165.8, "PW6B95-D3(BJ)": 166.4, "PBE0-D3(BJ)": 156.0, "r²SCAN-D4": 146.2}, {"member": "Ta(CH3)3Cl2 + N2H4 → Ta(NH2NH)(CH3)2Cl2 + CH4", "ωB97M-V": 17.0, "PW6B95-D3(BJ)": 13.9, "PBE0-D3(BJ)": 10.0, "r²SCAN-D4": 7.7}, {"member": "Ti(CH3)2Cp2 + N2H4 → Ti(NH2NH)(CH3)Cp2 + CH4 (Cp is cyclopentadienyl, C5H5)", "ωB97M-V": 111.5, "PW6B95-D3(BJ)": 96.6, "PBE0-D3(BJ)": 95.5, "r²SCAN-D4": 82.7}, {"member": "Ti(CH3)Cl3 + N2H4 → Ti(NH2NH)Cl3 + CH4", "ωB97M-V": 29.0, "PW6B95-D3(BJ)": 19.6, "PBE0-D3(BJ)": 11.3, "r²SCAN-D4": 4.0}, {"member": "W(CH3)6 + N2H4 → W(NH2NH)(CH3)5 + CH4", "ωB97M-V": 52.8, "PW6B95-D3(BJ)": 51.3, "PBE0-D3(BJ)": 52.7, "r²SCAN-D4": 46.9}, {"member": "Zn(CH3)2 + N2H4 → Zn(NH2NH)(CH3) + CH4", "ωB97M-V": 104.4, "PW6B95-D3(BJ)": 104.5, "PBE0-D3(BJ)": 93.2, "r²SCAN-D4": 84.6}], "agreement": {"margin": 4.0, "all methods": {"on_each_member's_sign": {"agree": 16, "disagree": 3, "too_close_to_tell": 3}, "on_each_pair's_order": {"agree": 206, "disagree": 6, "too_close_to_tell": 19}}, "PBE0-D3(BJ) against ωB97M-V": {"on_each_member's_sign": {"agree": 18, "disagree": 0, "too_close_to_tell": 4}, "on_each_pair's_order": {"agree": 211, "disagree": 0, "too_close_to_tell": 20}, "mean_difference": -11.9, "mean_absolute_difference_as_percent_of_the_mean_size": 11.6, "mean_absolute_difference_in_changes_between_members_as_percent_of_their_mean_size": 5.6}, "r²SCAN-D4 against ωB97M-V": {"on_each_member's_sign": {"agree": 16, "disagree": 3, "too_close_to_tell": 3}, "on_each_pair's_order": {"agree": 208, "disagree": 5, "too_close_to_tell": 18}, "mean_difference": -19.9, "mean_absolute_difference_as_percent_of_the_mean_size": 19.4, "mean_absolute_difference_in_changes_between_members_as_percent_of_their_mean_size": 9.8}, "PW6B95-D3(BJ) against ωB97M-V": {"on_each_member's_sign": {"agree": 21, "disagree": 0}, "on_each_pair's_order": {"agree": 199, "disagree": 1, "too_close_to_tell": 10}, "mean_difference": -1.5, "mean_absolute_difference_as_percent_of_the_mean_size": 2.4, "mean_absolute_difference_in_changes_between_members_as_percent_of_their_mean_size": 4.3}}}]}